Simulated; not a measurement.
{"formula": "LaTeBr", "space_group": "Pnma", "property": "band gap", "method": {"name": "HSE06, without phonons or spin–orbit coupling, but for the values that name the coupling", "program": "dft", "known_error": "In our tests on 150 semiconductors to which it gave 1 to 4 eV, HSE06 missed the measured gap by 0.3 eV on average, and was up to about 1 eV too narrow in ionic ones."}, "notes": ["The change that spin–orbit coupling makes to the gap is from HSE06 made self-consistent with it.", "In our tests on 16 gaps under 4 eV, HSE06 with the coupling was 0.2 eV narrower than measured on average, and it can be 1 eV narrower in an ionic crystal."], "structure": {"cell": {"a": 8.146, "b": 4.596, "c": 9.696}, "sites": [["La", "4c", 0.2492, 0.25, 0.1346], ["Te", "4c", 0.4602, 0.25, 0.8314], ["Br", "4c", 0.3636, 0.25, 0.4402]], "relaxed_in": "r²SCAN+rVV10", "starting_structure": "a guess, made by putting other elements into another crystal's structure, and relaxing or resizing it with learned potentials"}, "values": {"band_gap_eV": 1.33, "gap_type": "direct", "valence_top_at": "Γ", "conduction_bottom_at": "Γ", "least_direct_gap_eV": 1.33, "band_gap_with_spin_orbit_eV": 1.1, "least_direct_gap_with_spin_orbit_eV": 1.1}, "ground_state": {"method": "r²SCAN+rVV10", "program": "dft", "energy_above_hull_meV_per_atom": 0, "band_gap_eV": 1.01, "band_gap_with_spin_orbit_eV": 0.82, "magnetic_order": "none"}, "run_times": {"this_property": ["HSE06 single point with band energies (12 atoms, 54 k-points, bands at 3 k-points): 20 s on 16 vCPUs (AMD EPYC).", "HSE06 single point (12 atoms, 12 k-points): 15 s on 16 vCPUs (Intel Xeon).", "HSE06+SOC single point (12 atoms, 12 k-points): 2.1 min on 16 vCPUs (Intel Xeon).", "Together these used 42 vCPU-minutes."]}}